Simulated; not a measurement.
{"series": "The ideal strength of WC-type crystals in tension along [2 -1 -1 0]", "what_changes": "the crystal", "about": "These values are gathered from the members' own records, and the series may have further members that aren't given here. A pair of members is compared in the methods that have both. The methods disagree on it if two put it in opposite orders, each by more than any stated margin, and it's otherwise too close to tell if one is within that margin. Signs are counted likewise. A percentage is null where the mean size is within the margin. Agreement between methods doesn't show that they're right.", "quantities": [{"quantity": "the peak stress, in GPa", "methods_and_checks": ["The ideal strength is the first peak of the true stress against the engineering strain, along a path that keeps the cell's periodicity and the symmetry that the load leaves. It is an upper bound for a crystal with no defects, and real ones usually fail far below it. Each functional followed its own path in VASP 6.6.1 (a patched build). On the cases calculated so far, the main method missed its check against published measurements, most of them taken from abstracts or at second hand: the limit in tension should be at least the strength of the best whiskers, nanowires and sheets, and was 2.4 times that at the median of 31 axes. But it was over 10% below in 5, mostly fcc metals along [1 1 0], whose measurements are themselves doubtful. Over all, the order was right in 84% of the pairs whose measurements differ by over 30%."], "members": [{"member": "WC-type MoP", "r2SCAN": 25.0, "PBEsol": 22.5, "RPBE": 21.1}, {"member": "WC-type TaN", "r2SCAN": 67.3, "PBEsol": 64.9, "RPBE": 59.1}, {"member": "WC-type WC", "r2SCAN": 68.8, "PBEsol": 66.3, "RPBE": 62.1}], "agreement": {"margin": 0.2, "all methods": {"on_each_member's_sign": {"agree": 3, "disagree": 0}, "on_each_pair's_order": {"agree": 3, "disagree": 0}}, "PBEsol against r2SCAN": {"on_each_member's_sign": {"agree": 3, "disagree": 0}, "on_each_pair's_order": {"agree": 3, "disagree": 0}, "mean_difference": -2.47, "mean_absolute_difference_as_percent_of_the_mean_size": 4.6, "mean_absolute_difference_in_changes_between_members_as_percent_of_their_mean_size": 0.2}, "RPBE against r2SCAN": {"on_each_member's_sign": {"agree": 3, "disagree": 0}, "on_each_pair's_order": {"agree": 3, "disagree": 0}, "mean_difference": -6.27, "mean_absolute_difference_as_percent_of_the_mean_size": 11.7, "mean_absolute_difference_in_changes_between_members_as_percent_of_their_mean_size": 9.8}}}, {"quantity": "the strain at the peak, in per cent", "methods_and_checks": ["The ideal strength is the first peak of the true stress against the engineering strain, along a path that keeps the cell's periodicity and the symmetry that the load leaves. It is an upper bound for a crystal with no defects, and real ones usually fail far below it. Each functional followed its own path in VASP 6.6.1 (a patched build). On the cases calculated so far, the main method missed its check against published measurements, most of them taken from abstracts or at second hand: the limit in tension should be at least the strength of the best whiskers, nanowires and sheets, and was 2.4 times that at the median of 31 axes. But it was over 10% below in 5, mostly fcc metals along [1 1 0], whose measurements are themselves doubtful. Over all, the order was right in 84% of the pairs whose measurements differ by over 30%."], "members": [{"member": "WC-type MoP", "r2SCAN": 15.0, "PBEsol": 15.0, "RPBE": 15.0}, {"member": "WC-type TaN", "r2SCAN": 25.0, "PBEsol": 25.0, "RPBE": 25.0}, {"member": "WC-type WC", "r2SCAN": 25.0, "PBEsol": 22.5, "RPBE": 25.0}], "agreement": {"margin": 2.0, "all methods": {"on_each_member's_sign": {"agree": 3, "disagree": 0}, "on_each_pair's_order": {"agree": 2, "disagree": 0, "too_close_to_tell": 1}}, "PBEsol against r2SCAN": {"on_each_member's_sign": {"agree": 3, "disagree": 0}, "on_each_pair's_order": {"agree": 2, "disagree": 0, "too_close_to_tell": 1}, "mean_difference": -0.833, "mean_absolute_difference_as_percent_of_the_mean_size": 3.8, "mean_absolute_difference_in_changes_between_members_as_percent_of_their_mean_size": 25.0}, "RPBE against r2SCAN": {"on_each_member's_sign": {"agree": 3, "disagree": 0}, "on_each_pair's_order": {"agree": 2, "disagree": 0, "too_close_to_tell": 1}, "mean_difference": 0.0, "mean_absolute_difference_as_percent_of_the_mean_size": 0.0, "mean_absolute_difference_in_changes_between_members_as_percent_of_their_mean_size": 0.0}}}]}